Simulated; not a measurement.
{"property": "wetting of a surface by a metal: the energies of its first pseudomorphic layers", "metal": "Ag", "substrate": "Pt(100)", "series": ["Whole layers on Pt(100), by the metal", "Whole layers of Ag, by the substrate"], "slab": "The slab was cut from the bulk crystal, and its lowest 2 atoms are held. Its cell has 9 atoms.", "method": "Plane-wave PAW DFT, with a dipole correction, a 17×17 k-mesh and 0.15 eV of Gaussian smearing, from which the energies are extrapolated to none. r²SCAN+rVV10 (cutoff 570 eV) chose the structures. PBEsol (420 eV), rev-vdW-DF2 (420 eV) and RPBE (420 eV) relaxed those again wherever they give a value, with no wider search. Each of these has its own lattice constant. In the DFT code each final energy had a search for lower electronic states with collinear spins, which doesn't try every magnetic order. There is no spin–orbit, zero-point or thermal term, and no vibrations were calculated. The free atom is in each method's lowest state, which needn't be the real atom's.", "search": "Each layer has one atom in the face's smallest cell. It was relaxed from each deep hollow of the best stack so far. Each method then relaxed the best again from a shifted start with no symmetry, while the other places may be saddles. The buried layer began as the first, with its atom and the substrate's top one swapped. The face's smallest cell allows nothing with a longer period, such as a slightly denser or looser layer, a dislocation, a ripple, or an alloy or antiferromagnetic order within a layer, any of which could lie lower. The clean face is unreconstructed too, which favours wetting where the real one reconstructs.", "definitions": "A layer's energy is the best stack's with it less the best without it, for each atom, over the unstrained bulk metal. If the first is negative, a whole layer is lower than large islands on this bare surface, so the metal wets it in equilibrium. If it's positive, this pseudomorphic layer alone doesn't wet.", "known_errors": "This method missed our own mark against measurements. In r²SCAN+rVV10 the first layer's sign gave the observed growth in 29 of 35 pairs, and wrongly said 'wets' in 1 and 'does not wet' in 5, while guessing that metals alone are wetted gets 29. Most of the latter misses are cobalt's. Real growth needn't be in equilibrium, and no nitride or carbide was among those pairs. On twelve of their own faces, metals' layers, which should be zero, were within 0.04 eV of it (about 1% of their cohesive energies). The smallest cell can hold a layer that isn't stable. Growing a stack layer by layer can miss a lower one. ", "layers'_energies_over_the_bulk_metal_eV": {"layer 1": {"r²SCAN+rVV10": -0.54, "PBEsol": -0.5, "rev-vdW-DF2": -0.49, "RPBE": -0.45}, "layer 2": {"r²SCAN+rVV10": -0.04, "PBEsol": -0.02, "rev-vdW-DF2": -0.03, "RPBE": 0.0}, "layer 3": {"r²SCAN+rVV10": 0.0, "PBEsol": 0.0, "rev-vdW-DF2": 0.01, "RPBE": 0.02}}, "agreement_on_the_sign": {"layer 1": "all 4 methods agree", "layer 2": "too close to tell, as a value is within 0.04 eV of zero", "layer 3": "too close to tell, as a value is within 0.04 eV of zero"}, "first_layer's_change_of_the_surface_energy_J_per_m2": {"r²SCAN+rVV10": -1.12, "PBEsol": -1.04, "rev-vdW-DF2": -1.01, "RPBE": -0.9}, "first_layer's_binding_against_free_atoms_eV": {"r²SCAN+rVV10": 3.71, "PBEsol": 3.59, "rev-vdW-DF2": 3.26, "RPBE": 2.46}, "first_layer_buried_under_the_substrate's_top_layer_over_lying_on_it_eV": {"r²SCAN+rVV10": 0.58, "PBEsol": 0.63, "rev-vdW-DF2": 0.58, "RPBE": 0.55}, "free_atom's_unpaired_electrons": {"r²SCAN+rVV10": 1.0, "PBEsol": 1.0, "rev-vdW-DF2": 1.0, "RPBE": 1.0}, "bulk_metal_cohesive_energy_eV": {"r²SCAN+rVV10": 3.17, "PBEsol": 3.09, "rev-vdW-DF2": 2.77, "RPBE": 2.02}, "in_r²SCAN+rVV10": {"surface_cell_ang": [[2.776, 0.0], [0.0, 2.776]], "bulk_metal": "fcc, with a = 4.077 Å", "principal_strains_of_the_layers_percent": {"against its own fcc (100)": [-3.7, -3.7]}, "clean_slab": {"work_function_eV": 5.81}, "with 1 layer": {"neighbours_beneath_from_the_first_layer_up": ["4 Pt at 2.84 Å, and straight above Pt at a depth of 4.02 Å"], "bader_charges_from_the_first_layer_up_e": [0.12], "Hirshfeld_moments_from_the_first_layer_up_muB": [0.0], "top_layer's_d_band_centre_within_-10_to_8_eV_of_the_Fermi_level_eV": -4.02, "work_function_eV": 4.47, "atoms_ang": ["Pt 0.000 0.000 2.000", "Pt 1.388 1.388 3.963", "Pt 0.000 0.000 5.912", "Pt 1.388 1.388 7.875", "Pt 0.000 0.000 9.845", "Pt 1.388 1.388 11.811", "Pt 0.001 0.001 13.772", "Pt 1.389 1.389 15.730", "Pt 0.001 0.001 17.700", "Ag 1.389 1.389 19.749"]}, "with 2 layers": {"neighbours_beneath_from_the_first_layer_up": ["4 Pt at 2.86 Å, and straight above Pt at a depth of 4.05 Å", "4 Ag at 2.88 Å, and straight above Pt at a depth of 4.19 Å"], "bader_charges_from_the_first_layer_up_e": [0.15, -0.01], "Hirshfeld_moments_from_the_first_layer_up_muB": [0.0, 0.0], "top_layer's_d_band_centre_within_-10_to_8_eV_of_the_Fermi_level_eV": -4.4, "work_function_eV": 4.33, "atoms_ang": ["Pt 0.000 0.000 2.000", "Pt 1.388 1.388 3.963", "Pt 0.000 0.000 5.913", "Pt 1.387 1.387 7.878", "Pt -0.001 -0.001 9.848", "Pt 1.386 1.386 11.814", "Pt -0.002 -0.002 13.774", "Pt 1.386 1.386 15.735", "Pt -0.002 -0.002 17.703", "Ag 1.386 1.386 19.785", "Ag 2.774 2.774 21.896"]}, "with 3 layers": {"neighbours_beneath_from_the_first_layer_up": ["4 Pt at 2.86 Å, and straight above Pt at a depth of 4.05 Å", "4 Ag at 2.90 Å, and straight above Pt at a depth of 4.21 Å", "4 Ag at 2.89 Å, and straight above Ag at a depth of 4.25 Å"], "bader_charges_from_the_first_layer_up_e": [0.13, 0.03, -0.02], "Hirshfeld_moments_from_the_first_layer_up_muB": [0.0, 0.0, 0.0], "top_layer's_d_band_centre_within_-10_to_8_eV_of_the_Fermi_level_eV": -4.42, "work_function_eV": 4.34, "atoms_ang": ["Pt 0.000 0.000 2.000", "Pt 1.388 1.388 3.963", "Pt 0.000 0.000 5.913", "Pt 1.388 1.388 7.879", "Pt 0.001 0.001 9.849", "Pt 1.389 1.389 11.814", "Pt 0.002 0.002 13.774", "Pt 1.390 1.390 15.735", "Pt 0.002 0.002 17.706", "Ag 1.390 1.390 19.781", "Ag 2.778 2.778 21.918", "Ag 4.166 4.166 24.034"]}, "with the buried layer": {"top_atoms_ang": ["Pt 0.000 0.000 13.767", "Pt 1.388 1.388 15.724", "Ag 0.000 0.000 17.820", "Pt 1.388 1.388 19.875"]}}, "run_times": ["r²SCAN+rVV10 relaxation of a bulk metal in the DFT code, 2 runs (1 atoms): 9 to 10 s each on 8 vCPUs (AMD EPYC).", "r²SCAN+rVV10 relaxation of a clean slab (9 atoms): 249 s on 16 vCPUs (AMD EPYC).", "r²SCAN+rVV10 relaxation of whole layers, with the search for lower states, in the DFT code, 4 runs (10 to 12 atoms): 494 to 832 s each on 8 vCPUs (AMD EPYC).", "r²SCAN+rVV10 relaxation of whole layers from a shifted start, with no symmetry, in the DFT code, 8 runs (10 to 12 atoms): 180 to 559 s each on 8 vCPUs (AMD EPYC).", "PBEsol relaxation of a bulk metal in the DFT code, 2 runs (1 atoms): 7 to 8 s each on 8 vCPUs (AMD EPYC).", "PBEsol relaxation of a clean slab (9 atoms): 7 s on 16 vCPUs (AMD EPYC).", "PBEsol relaxation of whole layers, with the search for lower states, in the DFT code, 4 runs (10 to 12 atoms): 79 to 133 s each on 8 vCPUs (AMD EPYC).", "PBEsol relaxation of whole layers from a shifted start, with no symmetry, in the DFT code, 4 runs (10 to 12 atoms): 51 to 78 s each on 8 vCPUs (AMD EPYC).", "rev-vdW-DF2 relaxation of a bulk metal in the DFT code, 2 runs (1 atoms): 6 to 9 s each on 8 vCPUs (AMD EPYC).", "rev-vdW-DF2 relaxation of a clean slab (9 atoms): 7 s on 16 vCPUs (AMD EPYC).", "rev-vdW-DF2 relaxation of whole layers, with the search for lower states, in the DFT code, 4 runs (10 to 12 atoms): 79 to 135 s each on 8 vCPUs (AMD EPYC).", "rev-vdW-DF2 relaxation of whole layers from a shifted start, with no symmetry, in the DFT code, 4 runs (10 to 12 atoms): 64 to 85 s each on 8 vCPUs (AMD EPYC).", "RPBE relaxation of a bulk metal in the DFT code, 2 runs (1 atoms): 8 s each on 8 vCPUs (AMD EPYC).", "RPBE relaxation of a clean slab (9 atoms): 8 s on 16 vCPUs (AMD EPYC).", "RPBE relaxation of whole layers, with the search for lower states, in the DFT code, 4 runs (10 to 12 atoms): 94 to 135 s each on 8 vCPUs (AMD EPYC).", "RPBE relaxation of whole layers from a shifted start, with no symmetry, in the DFT code, 4 runs (10 to 12 atoms): 42 to 120 s each on 8 vCPUs (AMD EPYC).", "r²SCAN+rVV10 single point of a clean slab, with the search for lower states, in the DFT code (9 atoms): 249 s on 16 vCPUs (AMD EPYC).", "r²SCAN+rVV10 states of a free atom in the DFT code (1 atoms): 38 s on 8 vCPUs (AMD EPYC).", "PBEsol single point of a clean slab, with the search for lower states, in the DFT code (9 atoms): 45 s on 16 vCPUs (AMD EPYC).", "PBEsol states of a free atom in the DFT code (1 atoms): 9 s on 8 vCPUs (AMD EPYC).", "rev-vdW-DF2 single point of a clean slab, with the search for lower states, in the DFT code (9 atoms): 49 s on 16 vCPUs (AMD EPYC).", "rev-vdW-DF2 states of a free atom in the DFT code (1 atoms): 23 s on 8 vCPUs (AMD EPYC).", "RPBE single point of a clean slab, with the search for lower states, in the DFT code (9 atoms): 49 s on 16 vCPUs (AMD EPYC).", "RPBE states of a free atom in the DFT code (1 atoms): 10 s on 8 vCPUs (AMD EPYC)."]}